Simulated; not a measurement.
{"formula": "Mg4As3", "space_group": "I-43d", "property": "plasma frequency and Fermi velocity", "method": {"name": "r²SCAN", "program": "The DFT code and BoltzTraP2 26.3.1", "known_error": "In our tests on 28 metals, its plasma frequencies missed the measured ones by 13% in the median and were mostly too high, most of all in the magnets Fe and FeSn, at 1.7 and 2.6 times the measured."}, "notes": ["BoltzTraP2 interpolated the bands from 84 irreducible k-points. The sums over the Fermi surface are at 300 K, without spin–orbit coupling. The plasma frequency is Drude's, unscreened. All electrons are taken to have one mean free path λ, which isn't calculated. Correlations that make electrons heavier are left out."], "values": {"plasma_frequency_eV": 2.72, "rms_fermi_velocity_1e5_m_per_s": 2.55, "resistivity_times_mean_free_path_1e-16_ohm_m2": 18.3}, "structure": {"cell": {"a": 8.154}, "sites": [["Mg", "16c", 0.0766, 0.0766, 0.0766], ["As", "12a", 0.375, 0, 0.25]], "relaxed_in": "r²SCAN", "starting_structure": "a guess, made by putting other elements into another crystal's structure, and relaxing or resizing it with learned potentials"}, "ground_state": {"method": "r²SCAN", "program": "dft", "energy_above_hull_meV_per_atom": 176, "magnetic_order": "none"}, "notes_on_the_results": {"notes": ["On their own k-mesh, these sums have 0.84 states per eV and atom at the Fermi level."]}, "run_times": {"this_property": ["r²SCAN single point with band energies (14 atoms, 6×6×6 k-mesh, bands at 20 k-points): 15 s on 4 vCPUs (AMD EPYC).", "r²SCAN single point with band energies, 4 runs (14 atoms, 6×6×6 k-mesh): from 6 s (bands at 47 k-points) to 34 s (bands at 320 k-points) on 16 vCPUs, summing to 70 s.", "BoltzTraP2, band interpolation and Boltzmann transport, 3 runs (14 atoms, 6 bands): from 3 s (20 irreducible k-points) to 5 s (84 irreducible k-points) on 4 vCPUs (Intel Xeon), summing to 11 s.", "Together these used 20 vCPU-minutes."]}}